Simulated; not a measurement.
{"series": "Core-level shifts of C in zinc-blende GaAs", "what_changes": "its site, its partner and the charge", "about": "These values are gathered from the members' own records, and the series may have further members that aren't given here. A pair of members is compared in the methods that have both. The methods disagree on it if two put it in opposite orders, each by more than any stated margin, and it's otherwise too close to tell if one is within that margin. Signs are counted likewise. A percentage is null where the mean size is within the margin. Agreement between methods doesn't show that they're right.", "quantities": [{"quantity": "its C 1s shift, against the line of C_As(-1) in the same crystal, in eV", "methods_and_checks": ["Each is a ΔSCF shift in VASP, with a whole core hole, on r²SCAN's structure in a cell of 216 sites, and is positive for a higher binding energy. A small v is a vacancy. This method missed its lab check: r²SCAN's shifts of hosts' atoms were a mean 56% off those measured for the same bonds at surfaces, at interfaces and in films, mostly too large at charged defects and too small at neutral ones, and its shifts of guests were 89% off. That of Si–H in silicon had the wrong sign, and no metal's line was checked. With one k-point, atoms that should be alike beside a deep defect in silicon can differ in their places and shifts, and the most shifted of them is the one given. This host's narrow gap probably gives it the same error."], "members": [{"member": "As_Ga–C_As(+1)", "note": "The C has 1 As at 2.01 Å and 3 Ga at 2.12 Å. With the hole the lowest empty level lies only 0.10 eV in PBEsol above the highest filled one, at this k-point, and the far atoms feel only part of the charge that they do of a hole in the perfect crystal (69% in PBEsol). So some charge may have fallen towards that hole, or another final state may lie close by, and this shift is less sure.", "r²SCAN": 1.31, "HSE06": 1.35, "PBEsol": 1.19}, {"member": "As_Ga–C_As(-1)", "note": "The C has 1 As at 2.05 Å and 3 Ga at 2.05 to 2.08 Å. With the hole the far atoms feel only part of the charge that they do of a hole in the perfect crystal (66% in PBEsol). So some charge may have fallen towards that hole, or another final state may lie close by, and this shift is less sure.", "r²SCAN": -0.03, "HSE06": -0.04, "PBEsol": -0.01}, {"member": "C_As–Ga_As(+1)", "note": "The C has 4 Ga at 2.00 to 2.05 Å. In the search for starts, another spin was too close to this closed shell to tell which is lower. With the hole the far atoms feel only part of the charge that they do of a hole in the perfect crystal (71% in PBEsol). So some charge may have fallen towards that hole, or another final state may lie close by, and this shift is less sure.", "r²SCAN": 0.33, "HSE06": 0.36, "PBEsol": 0.31}, {"member": "C_As–Ga_As(-1)", "note": "The C has 4 Ga at 2.00 to 2.07 Å. With the hole the far atoms feel only part of the charge that they do of a hole in the perfect crystal (73% in PBEsol). So some charge may have fallen towards that hole, or another final state may lie close by, and this shift is less sure.", "r²SCAN": 0.12, "HSE06": 0.15, "PBEsol": 0.09}, {"member": "C_As–H_i(0)", "note": "The C has 1 H at 1.11 Å and 3 Ga at 2.03 to 2.04 Å.", "r²SCAN": 0.32, "HSE06": 0.3, "PBEsol": 0.23}, {"member": "C_As–Li_i(0)", "note": "The C has 4 Ga at 2.08 to 2.10 Å and 1 Li at 2.21 Å.", "r²SCAN": 0.48, "HSE06": 0.5, "PBEsol": 0.44}, {"member": "C_As–S_As(0)", "note": "The C has 4 Ga at 2.02 to 2.06 Å.", "r²SCAN": 0.31, "HSE06": 0.31, "PBEsol": 0.28}, {"member": "C_As–Se_As(0)", "note": "The C has 4 Ga at 2.02 to 2.06 Å.", "r²SCAN": 0.29, "HSE06": 0.3, "PBEsol": 0.27}, {"member": "C_As–Si_Ga(0)", "note": "The C has 1 Si at 1.90 Å and 3 Ga at 2.10 Å.", "r²SCAN": 0.61, "HSE06": 0.62, "PBEsol": 0.55}, {"member": "C_As–Sn_Ga(0)", "note": "The C has 3 Ga at 2.06 Å and 1 Sn at 2.21 Å.", "r²SCAN": 0.5, "HSE06": 0.53, "PBEsol": 0.47}, {"member": "C_As–Te_As(0)", "note": "The C has 4 Ga at 2.02 to 2.05 Å.", "r²SCAN": 0.28, "HSE06": 0.28, "PBEsol": 0.26}, {"member": "C_As–v_As(+2)", "note": "The C has 4 Ga at 1.98 to 2.09 Å.", "r²SCAN": 0.76, "HSE06": 0.78, "PBEsol": 0.72}, {"member": "C_As–v_As(0)", "note": "The C has 4 Ga at 1.98 to 2.07 Å.", "r²SCAN": 0.36, "HSE06": 0.37, "PBEsol": 0.32}], "agreement": {"margin": 0.1, "all methods": {"on_each_member's_sign": {"agree": 11, "disagree": 0, "too_close_to_tell": 2}, "on_each_pair's_order": {"agree": 60, "disagree": 0, "too_close_to_tell": 18}}, "HSE06 against r²SCAN": {"on_each_member's_sign": {"agree": 12, "disagree": 0, "too_close_to_tell": 1}, "on_each_pair's_order": {"agree": 61, "disagree": 0, "too_close_to_tell": 17}, "mean_difference": 0.0131, "mean_absolute_difference_as_percent_of_the_mean_size": 4.0, "mean_absolute_difference_in_changes_between_members_as_percent_of_their_mean_size": 5.9}, "PBEsol against r²SCAN": {"on_each_member's_sign": {"agree": 11, "disagree": 0, "too_close_to_tell": 2}, "on_each_pair's_order": {"agree": 60, "disagree": 0, "too_close_to_tell": 18}, "mean_difference": -0.04, "mean_absolute_difference_as_percent_of_the_mean_size": 9.8, "mean_absolute_difference_in_changes_between_members_as_percent_of_their_mean_size": 10.6}}}]}